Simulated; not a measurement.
{"formula": "Nb5Ru10AlB4", "space_group": "P4/m", "property": "plasma frequency and Fermi velocity", "method": {"name": "r²SCAN", "program": "The DFT code and BoltzTraP2 26.3.1", "known_error": "In our tests on 28 metals, its plasma frequencies missed the measured ones by 13% in the median and were mostly too high, most of all in the magnets Fe and FeSn, at 1.7 and 2.6 times the measured."}, "notes": ["BoltzTraP2 interpolated the bands from 112 irreducible k-points. The sums over the Fermi surface are at 300 K, without spin–orbit coupling. The plasma frequency is Drude's, unscreened. All electrons are taken to have one mean free path λ, which isn't calculated. Correlations that make electrons heavier are left out."], "values": {"plasma_frequency_eV": 3.1, "rms_fermi_velocity_1e5_m_per_s": 4.09, "resistivity_times_mean_free_path_1e-16_ohm_m2": 22.6, "lowest_plasma_frequency_eV": 1.84, "highest_plasma_frequency_eV": 4.7, "resistivity_times_mean_free_path_along_best_axis_1e-16_ohm_m2": 10.6, "resistivity_times_mean_free_path_along_worst_axis_1e-16_ohm_m2": 52.1}, "structure": {"cell": {"a": 9.315, "c": 2.999}, "sites": [["Nb", "1a", 0, 0, 0], ["Nb", "4j", 0.1803, 0.3264, 0], ["Ru", "2f", 0, 0.5, 0.5], ["Ru", "4k", 0.0718, 0.7809, 0.5], ["Ru", "4k", 0.2857, 0.5701, 0.5], ["Al", "1c", 0.5, 0.5, 0], ["B", "4j", 0.1287, 0.6171, 0]], "relaxed_in": "r²SCAN", "starting_structure": "a guess, made by putting other elements into another crystal's structure, and relaxing or resizing it with learned potentials"}, "ground_state": {"method": "r²SCAN", "program": "dft", "energy_above_hull_meV_per_atom": 0, "magnetic_order": "none"}, "notes_on_the_results": {"notes": ["The plasma frequency is 1.84 eV in the ab plane and 4.70 along c, with a root mean square of 3.10. On their own k-mesh, these sums have 0.29 states per eV and atom at the Fermi level.", "The resistivity times λ is 52.1 × 10⁻¹⁶ Ω m² in the ab plane and 10.6 along c, with a harmonic mean of 22.6."]}, "run_times": {"this_property": ["r²SCAN single point with band energies, 3 runs (20 atoms, 162 k-points): from 10 s (bands at 50 k-points) to 36 s (bands at 320 k-points) on 16 vCPUs (AMD EPYC), summing to 61 s.", "BoltzTraP2, band interpolation and Boltzmann transport, 2 runs (20 atoms): 4 s (13 bands, 50 irreducible k-points) and 5 s (11 bands, 112 irreducible k-points) on 4 vCPUs (AMD EPYC).", "Together these used 17 vCPU-minutes."]}}